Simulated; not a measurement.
{"reaction": "HfCpCl3 + Si(OH)2(OSiH3)2 → Hf(OSi(OH)(OSiH3)2)CpCl2 + HCl", "site": "Si(OH)2(OSiH3)2 stands for a geminal silanol. The surface is silica.", "what": "Exchange. It breaks Hf–Cl and H–O, and makes Hf–O and H–Cl.", "abbreviations": {"Cp": "cyclopentadienyl, C5H5"}, "about": "In area-selective deposition, unwanted growth often starts at a few sites or flaws of the surface that should stay bare. This is one first reaction at such a site, of a precursor, a fragment of one, an inhibitor, a co-reactant or a by-product. The second reactant is a small molecule that stands for one site of a surface, and its other groups only cap the bonds that would go on into the solid. It's free in the gas, so it lacks the solid's stiffness, crowding and neighbouring sites, and a cap that bends round and binds can set a value or a trend. Each molecule is taken as a monomer, though some dimerise, as many of Al's do. The entropies and rates are those of two free molecules, so they don't give a chance of sticking to a surface. The reaction was listed by rule, so the same pair may react faster in another way, and its molecules may never have been made. A complex may be held by a cap, and needn't be the lowest. Formulas show which atoms were joined at the start, and no multiple bonds.", "method": {"program": "PySCF 2.15.1, in Gaussian basis sets with density fitting. Elements beyond Kr have scalar-relativistic core potentials, and lighter ones no relativity.", "search": "The learned potential OrbMol-v2 searched each molecule's shapes, conformers and spins. It sought the path from random guesses with the bonds half made, and by drawing the free molecules together, and followed each saddle down on both sides. Isomers of one complex are taken to interconvert freely.", "structures": "The lowest few forms of each molecule and the lowest path's saddles were relaxed in ωB97X-D3(BJ), in def2-TZVP with def2-SVP on C and H. So were that path's intermediates, and the reactants' complex and the deepest one where the potential binds them by over 34 kJ/mol, in one whole spin. That functional also gave the harmonic vibrations (by finite differences), the dipoles, the Mayer bond orders and the Hirshfeld charges, whose free atoms are spherical, spin-restricted Hartree–Fock ones.", "energies": "Single points on those structures in def2-TZVPD, with no counterpoise correction. ωB97M-V is the main method, and each molecule has the spin that is lowest in it. Open shells are unrestricted, and so is a singlet saddle, pair's complex or molecule with a partly filled d shell, where ωB97X-D3(BJ) finds that lower. Those states were tested for stability only in that functional, from which the others start. The d⁰ molecules of Cr, Ru and Os were tested too, unless a doubt says otherwise, but are taken as open shells only where all four functionals prefer that by 8 kJ/mol or more, since exact exchange favours it. Other singlet molecules are restricted and untested. r²SCAN has no exact exchange, and usually puts barriers too low. Spin–orbit coupling is left out, but for the levels of free O, OH and halogen atoms, which are from separate first-order PBE0 runs in our DFT code.", "thermal_terms": "Ideal gases at 1 bar, of rigid rotors with unscaled harmonic vibrations, each in one conformer. The entropy of modes under about 100 cm⁻¹ is damped by Grimme's formula. All the methods share these terms.", "rates": "Transition-state theory from the free reactants over each saddle, with Eckart's tunnelling. That is in series with their meeting, as hard spheres 5 Å across, and with the products' parting, by detailed balance with such a meeting (or for a single product, with its falling apart at kT/h). They're forward rates, in the limit of high pressure, with any complex in a steady state. An error of 10 kJ/mol changes one eightfold at 300 °C. The shared entropies' error can be tenfold too, and isn't in the spread."}, "known_errors": ["Against measurements on small molecules, ωB97M-V missed three of our five marks. Its reaction enthalpies are off by 7 kJ/mol on average (8%) in 27 cases with no transition metal, which passed, and by 20 (24%) in 14 with one, which missed. Its 16 rates of abstraction are off threefold on average, which passed. Its 12 other rates are off twentyfold, and their changes between like cases by 106%, which missed. The worst are its only two of transition metals: Ti(NMe2)4 with NH3 is ten million times too slow, for no known reason, and Fe(CO)4 with H2, which changes spin, 20,000 times too fast. Its 20 activation energies are off by 7 kJ/mol (42%), which missed. In that order CCSD(T), which lacks that Ti case, is off by 6%, 16%, elevenfold, eightfold and 21%. Four more cases have no calculated rate. Nearly all the rates are of silanes and germanes, and none is of Mo, W, Ru, Rh or Ir, nor of an exchange between centres, a silylation, an addition to an oxo or a transfer of O.", "In 47 random cases with a rate, most of them small, a separate search from other random starts gave one over ten times higher in 1 (2%), by 300,000 times, and over ten times lower in 2.", "DFT refines only the potential's lowest saddle for a stage, unless that fails. ", "No site's model was checked against a measurement on a surface. So a small difference between two sites may be chance."], "molecules": {"HfCpCl3": {"spin": "singlet", "reacting_bonds": ["Hf–Cl 2.35 Å, order 1.10"], "charges_e": ["Hf +0.56"], "dipole_D": 4.32, "symmetry_number": 1}, "Si(OH)2(OSiH3)2": {"spin": "singlet", "reacting_bonds": ["H–O 0.96 Å, order 0.93"], "dipole_D": 1.16, "symmetry_number": 1}, "Hf(OSi(OH)(OSiH3)2)CpCl2": {"spin": "singlet", "reacting_bonds": ["Hf–O 1.94 Å, order 0.98"], "charges_e": ["Hf +0.64"], "dipole_D": 3.67, "symmetry_number": 1}, "HCl": {"spin": "singlet", "reacting_bonds": ["H–Cl 1.28 Å, order 0.99"], "dipole_D": 1.26, "symmetry_number": 1}}, "reaction_enthalpy_at_298_K_kJ_mol": {"ωB97M-V": -11.6, "PW6B95-D3(BJ)": -12.2, "PBE0-D3(BJ)": -5.6, "r²SCAN-D4": -5.9, "range": "6.6 kJ/mol, 75% of their mean size", "signs": "agree"}, "of_which_zero_point_kJ_mol": -9.4, "reaction_entropy_at_298_K_J_mol_K": -56.0, "ωB97M-V_reaction_free_energy_at_1_bar_kJ_mol": {"100 °C": 10.1, "200 °C": 16.7, "300 °C": 23.4, "400 °C": 30.1}, "paths": [{"whole_spin": "singlet", "tries": 224, "path": "The lowest found. A lower one may exist.", "stages": [{"saddle_between": "the reactants' complex and the products' complex, by descents on the potential, whose saddle is like this one", "imaginary_mode_cm-1": "261i", "enthalpy_over_the_free_reactants_at_298_K_kJ_mol": {"ωB97M-V": -9.8, "PW6B95-D3(BJ)": -11.7, "PBE0-D3(BJ)": -8.5, "r²SCAN-D4": -10.6, "range": "3.2 kJ/mol, 32% of their mean size", "signs": "agree"}, "of_which_zero_point_kJ_mol": -5.6, "entropy_at_298_K_J_mol_K": -227.6, "parting": ["Hf–Cl 2.83 Å, order 0.43", "H–O 1.46 Å, order 0.16"], "forming": ["Hf–O 2.04 Å, order 0.73", "H–Cl 1.38 Å, order 0.74"], "charge_on_the_first_reactants_atoms_e": 0.15, "structure_Å": "Hf 0.00 0.00 0.00; C -1.48 -0.93 -1.75; H -1.37 -1.99 -1.96; C -2.33 -0.35 -0.77; H -3.00 -0.90 -0.11; C -2.12 1.05 -0.77; H -2.60 1.77 -0.11; C -1.13 1.34 -1.74; H -0.73 2.33 -1.97; C -0.74 0.12 -2.35; H 0.02 0.00 -3.12; Cl -0.65 -1.68 1.59; Cl 0.13 1.76 1.57; Cl 2.20 1.36 -1.13; O 0.64 -3.75 -0.61; H -0.01 -3.73 0.10; Si 1.93 -2.78 -0.41; O 1.53 -1.20 -0.62; H 2.25 -0.02 -1.06; O 2.59 -2.94 1.06; Si 2.79 -2.01 2.40; H 2.39 -0.60 2.11; H 1.97 -2.54 3.52; H 4.22 -2.04 2.78; O 3.00 -3.18 -1.56; Si 3.22 -4.48 -2.55; H 3.20 -5.74 -1.76; H 4.54 -4.32 -3.20; H 2.16 -4.52 -3.58"}], "lowest_complexes_found": [{"what": "the reactants' complex", "enthalpy_over_the_free_reactants_at_298_K_kJ_mol": {"ωB97M-V": -68.3, "PW6B95-D3(BJ)": -69.0, "PBE0-D3(BJ)": -61.5, "r²SCAN-D4": -59.2, "range": "9.8 kJ/mol, 15% of their mean size", "signs": "agree"}, "entropy_at_298_K_J_mol_K": -223.4, "parting": ["Hf–Cl 2.43 Å, order 0.92", "H–O 0.97 Å, order 0.87"], "forming": ["Hf–O 2.30 Å, order 0.37", "H–Cl 2.35 Å, order 0.06"], "charge_on_the_first_reactants_atoms_e": -0.08}]}], "rates": {"°C": [100, 200, 300, 400], "log10_rate_constant_cm3_per_molecule_and_s": {"ωB97M-V": [-17.0, -17.2, -17.3, -17.3], "PW6B95-D3(BJ)": [-16.7, -17.0, -17.1, -17.1], "PBE0-D3(BJ)": [-17.2, -17.3, -17.4, -17.4], "r²SCAN-D4": [-16.9, -17.1, -17.2, -17.2], "range": [0.5, 0.3, 0.3, 0.3]}, "ωB97M-V_log10_chance_per_collision": [-7.3, -7.6, -7.7, -7.7], "ωB97M-V_limited_at_300_°C_by": "a saddle", "ωB97M-V_tunnelling_factor_at_the_highest_saddle": [1.0, 1.0, 1.0, 1.0]}, "doubts": ["Some of these results are doubtful; see the notes after them."], "notes_on_the_results": {"doubts": ["Its highest saddle lies below the free reactants in electronic energy, where transition-state theory overstates the rate. No barrier was sought on the way into the complex before it."]}, "run_times": ["search over shapes, conformers and spins, with the learned potential OrbMol-v2, 3 runs (2 to 15 atoms): 10 to 82 s each on 4 vCPUs (AMD EPYC).", "ωB97X-D3(BJ) relaxations and vibrations, and single points in four functionals, in PySCF, 2 runs (14 to 15 atoms): 1,043 to 1,181 s each on 8 vCPUs (AMD EPYC).", "search over shapes, conformers and spins, with the learned potential OrbMol-v2 (27 atoms): 296 s on 16 vCPUs (AMD EPYC).", "ωB97X-D3(BJ) relaxations and vibrations, and single points in four functionals, in PySCF (27 atoms): 3,546 s on 32 vCPUs (AMD EPYC).", "ωB97X-D3(BJ) relaxations and vibrations, and single points in four functionals, in PySCF (2 atoms): 8 s on 4 vCPUs (AMD EPYC).", "search for a reaction's path, with the learned potential OrbMol-v2, 2 runs (29 atoms): 1,519 to 1,719 s each on 16 vCPUs (AMD EPYC).", "ωB97X-D3(BJ) saddle search and vibrations, and single points in four functionals, in PySCF (29 atoms): 5,849 s on 32 vCPUs (AMD EPYC).", "ωB97X-D3(BJ) relaxation of a complex, its vibrations, and single points in four functionals, in PySCF (29 atoms): 6,971 s on 32 vCPUs (AMD EPYC)."]}